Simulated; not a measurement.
{"formula": "LaY2Pt4", "space_group": "Immm", "property": "plasma frequency and Fermi velocity", "method": {"name": "r²SCAN", "program": "The DFT code and BoltzTraP2 26.3.1", "known_error": "In our tests on 28 metals, its plasma frequencies missed the measured ones by 13% in the median and were mostly too high, most of all in the magnets Fe and FeSn, at 1.7 and 2.6 times the measured."}, "notes": ["BoltzTraP2 interpolated the bands from 605 irreducible k-points. The sums over the Fermi surface are at 300 K, without spin–orbit coupling. The plasma frequency is Drude's, unscreened. All electrons are taken to have one mean free path λ, which isn't calculated. Correlations that make electrons heavier are left out."], "values": {"plasma_frequency_eV": 3.44, "rms_fermi_velocity_1e5_m_per_s": 4.23, "resistivity_times_mean_free_path_1e-16_ohm_m2": 19.3, "lowest_plasma_frequency_eV": 2.93, "highest_plasma_frequency_eV": 3.8, "resistivity_times_mean_free_path_along_best_axis_1e-16_ohm_m2": 15.8, "resistivity_times_mean_free_path_along_worst_axis_1e-16_ohm_m2": 24.4}, "structure": {"cell": {"a": 3.928, "b": 4.237, "c": 18.94}, "sites": [["La", "2a", 0, 0, 0], ["Y", "4j", 0.5, 0, 0.3114], ["Pt", "4i", 0, 0, 0.4302], ["Pt", "4j", 0.5, 0, 0.1602]], "relaxed_in": "r²SCAN", "starting_structure": "a guess, made by putting other elements into another crystal's structure, and relaxing or resizing it with learned potentials"}, "ground_state": {"method": "r²SCAN", "program": "dft", "energy_above_hull_meV_per_atom": 9, "magnetic_order": "none"}, "notes_on_the_results": {"notes": ["The plasma frequency is 3.80 eV along b, 3.52 along a and 2.93 along c, with a root mean square of 3.44. On their own k-mesh, these sums have 0.57 states per eV and atom at the Fermi level.", "The resistivity times λ is 15.8 × 10⁻¹⁶ Ω m² along b, 19.6 along a and 24.4 along c, with a harmonic mean of 19.3."]}, "run_times": {"this_property": ["r²SCAN single point with band energies (7 atoms, 320 k-points, bands at 93 k-points): 15 s on 4 vCPUs (AMD EPYC).", "r²SCAN single point with band energies, 4 runs (7 atoms, 320 k-points): from 11 s (bands at 229 k-points) to 19 s (bands at 320 k-points) on 16 vCPUs (AMD EPYC), summing to 62 s.", "BoltzTraP2, band interpolation and Boltzmann transport, 3 runs (7 atoms, 4 bands): from 2 s (229 irreducible k-points) to 5 s (605 irreducible k-points) on 4 vCPUs (AMD EPYC), summing to 10 s.", "Together these used 18 vCPU-minutes."]}}